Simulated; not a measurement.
{"material": "Pnnm FeAs₂(010) on Cmce P(010)", "family": "junctions of semiconductors and insulators", "design": {"substrate": "P", "film": "FeAs2", "fit": 1}, "method": "One abrupt interface between two stoichiometric slabs in vacuum, at 0 K, with the film strained to the substrate. Indices are on the axes of each space group's standard setting. Each crystal was relaxed beforehand in r²SCAN+rVV10 in VASP. The learned potential PET-MAD ranked its faces and endings, and with D3 chose the arrangement, and but for magnetic metals and some other magnets set the film's thinning and inner displacements and each slab's far face, which DFT holds as they are. r²SCAN+rVV10 in our DFT code (PAW, 480 eV, dipole correction) relaxed up to 6 Å on each side of the interface, and the same atoms of each slab alone, for up to three pairs of endings. The values are those of the pair with the highest work of separation less the cost of its two cuts, which is the potential's less what the bare slabs gain in DFT. Band edges are those of the unstrained bulk crystals in HSE06, plus any spin–orbit shift from r²SCAN in VASP, lined up by the atoms' potentials in each slab's middle, and followed to the interface along any field there.", "check_against_measurements": {"summary": "The valence offsets were compared with published measurements on 103 pairs, whatever face was measured, and the conduction offsets on 40, many of them derived from measured gaps. They were 0.91 and 0.93 eV off (root mean square). Half of the valence offsets were within 0.38 eV, but 19 missed by over 1 eV, and the worst by 3.9 eV. Sorted afterwards, those with a face that is said to be made neutral by a partly filled plane, or with a warning of a field, did no better than predicting no change, and those with a gap of over 6 eV were about 1.2 eV off. The work and the dipole are unchecked. About a fifth of the library was added after this comparison: most of its magnets, ordered alloys and semimetals, every crystal of over 24 atoms, and those with Pr, Nd or a noble gas.", "properties": {"valence offset": {"bar": "missed, with a mean error in a change of 0.92 eV, against a bar of 0.35 and 1.76 for predicting no change", "least_change_taken_as_resolved": "0.95 eV"}, "conduction offset": {"bar": "missed, with a mean error in a change of 0.70 eV, against a bar of 0.35 and 1.42 for predicting no change", "least_change_taken_as_resolved": "0.95 eV"}}}, "known_limit": "Our DFT code often warns that a k-mesh, which is shifted off Γ, lacks the crystal's symmetry. For 107 bulk crystals with that warning, the HSE06 gaps were within 0.1 eV of VASP's. Its effect on the slabs is untested.", "warnings": ["FeAs₂ is taken to have no magnetic order, and so has no spin here, whether or not r²SCAN would give it a moment.", "Nothing tests how far the two crystals would react in time, or whether this interface could be grown. Other faces, endings or oxygen contents can give very different values."], "caution": "Some of these results are doubtful; see the notes after them.", "substrate": {"formula": "P", "space_group": "Cmce", "lattice_lengths_A": [3.287, 10.659, 4.484], "face": "(010)", "cells_in_the_ending": 1, "outer_planes_before_relaxing": "P₂, P₂ at 2.1 Å", "hse06_gap_eV": 0.39, "r2scan_rvv10_gap_without_spin_orbit_coupling_eV": 0.01, "spin_orbit_coupling_included": false, "bare_ionisation_energy_eV": 4.66, "bare_electron_affinity_eV": 4.26}, "film": {"formula": "FeAs2", "space_group": "Pnnm", "lattice_lengths_A": [5.241, 5.952, 2.864], "face": "(010)", "cells_in_the_ending": 1, "outer_planes_before_relaxing": "As, Fe at 0.8 Å, As at 1.6 Å, As at 3.0 Å", "on_the_relaxed_bare_face": "each element's outermost atom lies at a depth of 0.0 Å for As and 1.0 Å for Fe", "note": "The lattice lengths are the unstrained crystal's, and the bare levels the strained film's.", "hse06_gap_eV": 1.32, "r2scan_rvv10_gap_without_spin_orbit_coupling_eV": 0.52, "spin_orbit_coupling_included": true, "bare_ionisation_energy_eV": 5.91, "bare_electron_affinity_eV": 4.59}, "fit": "4 cells of FeAs₂(010) on 4 of P(010), with [001] along [10-1], in 59.0 Å² and 176 atoms; the film is strained by +2.5% and −4.2% in the plane and +0.4% along its normal", "values": {"valence_offset_eV": -1.01, "conduction_offset_eV": -0.08, "work_of_separation_J_per_m2": 0.17, "shortest_distance_across_A": 2.35, "interface_dipole_eV": 0.25, "alignment": "between types I and II, as the two conduction edges are nearly level"}, "standard_errors": {"valence_offset_eV": 0.2, "conduction_offset_eV": 0.2, "interface_dipole_eV": 0.2}, "definitions": {"valence_offset_eV": "The film's valence edge less the substrate's.", "conduction_offset_eV": "The film's conduction edge less the substrate's.", "work_of_separation_J_per_m2": "The energy to part the interface into two relaxed slabs, with the film still strained.", "shortest_distance_across_A": "The shortest distance between an atom of the substrate and one of the film.", "interface_dipole_eV": "How far joining raises the film's levels against the substrate's, from where a common vacuum level puts them.", "standard_errors": "Rough allowances for tied endings, a field in a slab, charge in r²SCAN's bands or a semimetal's gap on the k-mesh. They aren't statistical, and leave out the method's own error."}, "search": ["the learned potential PET-MAD, with D3's dispersion, relaxed 32 placings, and has a work of separation of 0.57 J/m² for this one", "P ends, before relaxing and in one cell of its face, in P₂, P₂ at 2.1 Å", "FeAs₂ ends, before relaxing and in one cell of its face, in As, Fe at 0.8 Å, As at 1.6 Å, As at 3.0 Å"], "other_endings": [], "bonding": "shortest distance across 2.35 Å (Fe–P, the film's atom first); contacts within 1.17 times their covalent radii and 0.7 Å of both atoms' shortest: Fe–P 6.8 per nm² at 2.35–2.70 Å, As–P 5.1 per nm² at 2.40–2.55 Å", "structure": {"cell_A": [[3.287, 4.484, 0.0], [-9.861, 4.484, 0.0], [0.0, 0.0, 61.44]], "symbols": "P P P P P P P P P P P P P P P P P P P P P P P P P P P P P P P P P P P P P P P P P P P P P P P P P P P P P P P P P P P P P P P P P P P P P P P P P P P P P P P P As Fe As As Fe As As Fe As As Fe As As Fe As As Fe As As Fe As As Fe As As Fe As As Fe As As Fe As As Fe As As Fe As As Fe As As Fe As As Fe As As Fe As As Fe As As Fe As As Fe As As Fe As As Fe As As Fe As As Fe As As Fe As As Fe As As Fe As As Fe As As Fe As As Fe As As Fe As As Fe As", "substrate_atoms": 80, "positions_from_the_learned_potential_A": [[-4.94, 6.38, 6.89], [-6.58, 4.92, 6.88], [-4.94, 7.16, 8.98], [-6.58, 8.62, 8.97], [-6.57, 6.34, 12.19], [-4.93, 4.87, 12.19], [-6.57, 7.11, 14.3], [-8.22, 4.1, 14.3], [-4.93, 6.34, 17.52], [-6.57, 4.87, 17.52], [-4.93, 7.11, 19.63], [-6.57, 8.58, 19.63], [-6.57, 6.34, 22.85], [-4.93, 4.87, 22.85], [-6.57, 7.11, 24.96], [-8.22, 4.1, 24.96], [-4.87, 5.99, 27.96], [-6.63, 4.71, 28.03], [-5.04, 7.04, 29.94], [-6.54, 8.71, 30.46], [-1.65, 6.38, 6.89], [-3.3, 4.92, 6.88], [-4.94, 2.67, 8.98], [-6.58, 4.14, 8.97], [-3.29, 6.34, 12.19], [-1.64, 4.87, 12.19], [-3.29, 7.11, 14.3], [-4.93, 4.1, 14.3], [-1.64, 6.34, 17.52], [-3.29, 4.87, 17.52], [-4.93, 2.63, 19.63], [-6.57, 4.1, 19.63], [-3.29, 6.34, 22.85], [-1.64, 4.87, 22.85], [-3.29, 7.11, 24.96], [-4.93, 4.1, 24.96], [-1.74, 5.8, 28.41], [-3.41, 4.4, 28.38], [-1.73, 6.43, 30.61], [-6.44, 3.63, 30.03], [-8.23, 6.38, 6.89], [-0.01, 0.44, 6.88], [1.64, 2.67, 8.98], [-0.01, 4.14, 8.97], [0.0, 1.85, 12.19], [-8.22, 4.87, 12.19], [-0.0, 2.63, 14.3], [1.64, 4.1, 14.3], [-8.22, 6.34, 17.52], [-0.0, 0.39, 17.52], [1.64, 2.63, 19.63], [-0.0, 4.1, 19.63], [0.0, 1.85, 22.85], [-8.22, 4.87, 22.85], [-0.0, 2.63, 24.96], [1.64, 4.1, 24.96], [-8.1, 6.26, 28.46], [0.12, 0.32, 28.26], [1.79, 2.61, 30.65], [-0.08, 3.71, 30.16], [-1.65, 1.89, 6.89], [-0.01, 4.92, 6.88], [-1.65, 2.67, 8.98], [-3.3, 4.14, 8.97], [-3.29, 1.85, 12.19], [1.64, 4.87, 12.19], [-3.29, 2.63, 14.3], [-1.64, 4.1, 14.3], [-1.64, 1.85, 17.52], [0.0, 4.87, 17.52], [-1.64, 2.63, 19.63], [-3.29, 4.1, 19.63], [-3.29, 1.85, 22.85], [1.64, 4.87, 22.85], [-3.29, 2.63, 24.96], [-1.64, 4.1, 24.96], [-1.7, 1.56, 27.81], [0.0, 4.48, 28.0], [-1.64, 2.19, 29.89], [-3.4, 3.47, 30.54], [-2.32, 6.24, 54.56], [-4.43, 6.1, 53.57], [-8.27, 3.84, 52.89], [-3.78, 5.51, 51.5], [-9.02, 4.44, 50.71], [-5.23, 6.75, 49.89], [-2.34, 6.17, 48.57], [-4.5, 6.12, 47.75], [-8.3, 3.84, 46.92], [-3.78, 5.52, 45.58], [-9.02, 4.44, 44.76], [-5.22, 6.73, 43.94], [-2.34, 6.17, 42.6], [-4.5, 6.12, 41.77], [-8.3, 3.84, 40.95], [-3.78, 5.52, 39.61], [-9.02, 4.44, 38.79], [-5.22, 6.73, 37.97], [-2.36, 6.19, 36.66], [-4.5, 6.13, 35.79], [-8.32, 3.83, 35.02], [-3.67, 5.47, 33.73], [-9.05, 4.35, 32.77], [-5.22, 6.66, 32.29], [1.79, 2.88, 54.56], [-0.32, 2.74, 53.57], [-0.88, 4.96, 52.89], [0.33, 2.15, 51.5], [-1.62, 5.56, 50.71], [-1.12, 3.38, 49.89], [1.77, 2.81, 48.57], [-0.39, 2.76, 47.75], [-0.9, 4.96, 46.92], [0.33, 2.16, 45.58], [-1.63, 5.56, 44.76], [-1.11, 3.37, 43.94], [1.77, 2.81, 42.6], [-0.39, 2.76, 41.77], [-0.9, 4.96, 40.95], [0.33, 2.16, 39.61], [-1.63, 5.56, 38.79], [-1.11, 3.37, 37.97], [1.76, 2.82, 36.66], [-0.39, 2.75, 35.83], [-0.91, 5.01, 35.06], [0.38, 2.05, 33.76], [-1.57, 5.67, 32.83], [-0.99, 3.49, 32.4], [-3.96, 4.0, 54.56], [-6.07, 3.86, 53.57], [-6.63, 6.08, 52.89], [-5.42, 3.27, 51.5], [-7.37, 6.68, 50.71], [-6.87, 4.5, 49.89], [-3.99, 3.93, 48.57], [-6.15, 3.88, 47.75], [-6.66, 6.08, 46.92], [-5.42, 3.28, 45.58], [-7.38, 6.68, 44.76], [-6.86, 4.49, 43.94], [-3.99, 3.93, 42.6], [-6.15, 3.88, 41.77], [-6.66, 6.08, 40.95], [-5.42, 3.28, 39.61], [-7.38, 6.68, 38.79], [-6.86, 4.49, 37.97], [-4.0, 3.94, 36.66], [-6.15, 3.89, 35.8], [-6.68, 6.08, 35.03], [-5.33, 3.28, 33.71], [-7.43, 6.63, 32.77], [-6.86, 4.48, 32.22], [0.14, 0.64, 54.56], [1.32, 4.98, 53.57], [-2.52, 2.72, 52.89], [1.97, 4.39, 51.5], [-3.27, 3.32, 50.71], [0.52, 5.63, 49.89], [0.12, 0.57, 48.57], [1.25, 5.0, 47.75], [-2.55, 2.72, 46.92], [1.97, 4.4, 45.58], [-3.27, 3.32, 44.76], [0.54, 5.61, 43.94], [0.12, 0.57, 42.6], [1.25, 5.0, 41.77], [-2.55, 2.72, 40.95], [1.97, 4.4, 39.61], [-3.27, 3.32, 38.79], [0.54, 5.61, 37.97], [0.11, 0.57, 36.66], [1.25, 5.0, 35.82], [-2.55, 2.74, 35.05], [2.0, 4.33, 33.73], [-3.18, 3.34, 32.83], [0.64, 5.63, 32.18]], "relaxed_positions_A": [[-4.94, 6.38, 6.89], [-6.58, 4.92, 6.88], [-4.94, 7.16, 8.98], [-6.58, 8.62, 8.97], [-6.57, 6.34, 12.19], [-4.93, 4.87, 12.19], [-6.57, 7.11, 14.3], [-8.22, 4.1, 14.3], [-4.93, 6.34, 17.52], [-6.57, 4.87, 17.52], [-4.93, 7.11, 19.63], [-6.57, 8.58, 19.63], [-6.57, 6.34, 22.85], [-4.93, 4.87, 22.85], [-6.57, 7.11, 24.96], [-8.22, 4.1, 24.96], [-4.89, 6.04, 28.17], [-6.67, 4.79, 27.99], [-4.97, 7.04, 30.2], [-6.52, 8.69, 30.54], [-1.65, 6.38, 6.89], [-3.3, 4.92, 6.88], [-4.94, 2.67, 8.98], [-6.58, 4.14, 8.97], [-3.29, 6.34, 12.19], [-1.64, 4.87, 12.19], [-3.29, 7.11, 14.3], [-4.93, 4.1, 14.3], [-1.64, 6.34, 17.52], [-3.29, 4.87, 17.52], [-4.93, 2.63, 19.63], [-6.57, 4.1, 19.63], [-3.29, 6.34, 22.85], [-1.64, 4.87, 22.85], [-3.29, 7.11, 24.96], [-4.93, 4.1, 24.96], [-1.74, 5.86, 28.44], [-3.42, 4.44, 28.49], [-1.68, 6.39, 30.73], [-6.36, 3.7, 30.28], [-8.23, 6.38, 6.89], [-0.01, 0.44, 6.88], [1.64, 2.67, 8.98], [-0.01, 4.14, 8.97], [0.0, 1.85, 12.19], [-8.22, 4.87, 12.19], [0.0, 2.63, 14.3], [1.64, 4.1, 14.3], [-8.22, 6.34, 17.52], [0.0, 0.39, 17.52], [1.64, 2.63, 19.63], [0.0, 4.1, 19.63], [0.0, 1.85, 22.85], [-8.22, 4.87, 22.85], [0.0, 2.63, 24.96], [1.64, 4.1, 24.96], [-8.13, 6.27, 28.44], [0.1, 0.29, 28.3], [1.78, 2.62, 30.84], [-0.05, 3.88, 30.3], [-1.65, 1.89, 6.89], [-0.01, 4.92, 6.88], [-1.65, 2.67, 8.98], [-3.3, 4.14, 8.97], [-3.29, 1.85, 12.19], [1.64, 4.87, 12.19], [-3.29, 2.63, 14.3], [-1.64, 4.1, 14.3], [-1.64, 1.85, 17.52], [0.0, 4.87, 17.52], [-1.64, 2.63, 19.63], [-3.29, 4.1, 19.63], [-3.29, 1.85, 22.85], [1.64, 4.87, 22.85], [-3.29, 2.63, 24.96], [-1.64, 4.1, 24.96], [-1.68, 1.64, 28.0], [-0.0, 4.56, 28.08], [-1.52, 2.22, 30.13], [-3.35, 3.44, 30.72], [-2.33, 6.23, 54.89], [-4.44, 6.09, 53.9], [-8.29, 3.83, 53.23], [-3.79, 5.5, 51.83], [-9.03, 4.43, 51.04], [-5.24, 6.73, 50.22], [-2.36, 6.16, 48.9], [-4.52, 6.11, 48.08], [-8.32, 3.83, 47.26], [-3.8, 5.51, 45.92], [-9.04, 4.43, 45.09], [-5.23, 6.72, 44.27], [-2.36, 6.16, 42.93], [-4.52, 6.11, 42.11], [-8.32, 3.83, 41.28], [-3.8, 5.51, 39.94], [-9.04, 4.43, 39.12], [-5.23, 6.72, 38.3], [-2.38, 6.18, 36.98], [-4.53, 6.12, 36.1], [-8.34, 3.83, 35.33], [-3.71, 5.45, 33.99], [-9.06, 4.38, 33.13], [-5.26, 6.7, 32.56], [1.77, 2.86, 54.89], [-0.34, 2.72, 53.9], [-0.89, 4.95, 53.23], [0.32, 2.13, 51.83], [-1.64, 5.55, 51.04], [-1.14, 3.37, 50.22], [1.75, 2.79, 48.9], [-0.41, 2.75, 48.08], [-0.92, 4.95, 47.26], [0.31, 2.14, 45.92], [-1.64, 5.55, 45.09], [-1.12, 3.36, 44.27], [1.75, 2.79, 42.93], [-0.41, 2.75, 42.11], [-0.92, 4.95, 41.28], [0.31, 2.14, 39.94], [-1.64, 5.55, 39.12], [-1.12, 3.36, 38.3], [1.74, 2.8, 36.97], [-0.4, 2.74, 36.16], [-0.92, 4.97, 35.37], [0.34, 2.09, 34.03], [-1.58, 5.62, 33.22], [-1.03, 3.46, 32.62], [-3.98, 3.98, 54.89], [-6.09, 3.84, 53.9], [-6.64, 6.07, 53.23], [-5.44, 3.25, 51.83], [-7.39, 6.67, 51.04], [-6.89, 4.49, 50.22], [-4.0, 3.91, 48.9], [-6.16, 3.87, 48.08], [-6.67, 6.07, 47.26], [-5.44, 3.27, 45.92], [-7.39, 6.67, 45.09], [-6.88, 4.48, 44.27], [-4.0, 3.91, 42.93], [-6.16, 3.87, 42.11], [-6.67, 6.07, 41.28], [-5.44, 3.27, 39.94], [-7.39, 6.67, 39.12], [-6.88, 4.48, 38.3], [-4.02, 3.93, 36.97], [-6.16, 3.88, 36.13], [-6.7, 6.05, 35.32], [-5.37, 3.24, 34.01], [-7.46, 6.6, 33.05], [-6.89, 4.45, 32.5], [0.13, 0.62, 54.89], [1.31, 4.97, 53.9], [-2.53, 2.71, 53.23], [1.96, 4.38, 51.83], [-3.28, 3.31, 51.04], [0.51, 5.61, 50.22], [0.11, 0.55, 48.9], [1.24, 4.99, 48.08], [-2.56, 2.71, 47.26], [1.96, 4.39, 45.92], [-3.29, 3.3, 45.09], [0.52, 5.6, 44.27], [0.11, 0.55, 42.93], [1.24, 4.99, 42.11], [-2.56, 2.71, 41.28], [1.96, 4.39, 39.94], [-3.29, 3.3, 39.12], [0.52, 5.6, 38.3], [0.09, 0.56, 36.98], [1.24, 4.98, 36.15], [-2.56, 2.71, 35.35], [1.96, 4.33, 34.0], [-3.21, 3.32, 33.18], [0.59, 5.64, 32.47]], "largest_force_eV_per_A": 0.055}, "notes_on_the_results": {"warnings": ["r²SCAN all but closes P's gap, so its edges are less sure.", "In r²SCAN's narrower gaps the two crystals' bands overlap, so charge that passes between them may make the offsets too small."]}, "run_times": ["structure search with the learned potential PET-MAD and D3 (176 atoms): 294 s on 16 vCPUs (AMD EPYC).", "r²SCAN+rVV10 potentials and edges of a bulk crystal in our DFT code, 2 runs (4 to 6 atoms): 6 to 11 s each on 16 vCPUs (AMD EPYC).", "HSE06 band edges of a bulk crystal in our DFT code, 2 runs (4 to 6 atoms): 7 to 8 s each on 16 vCPUs (AMD EPYC).", "r²SCAN+rVV10 relaxation of a slab in our DFT code, 4 runs (80 to 176 atoms): 53 to 3,754 s each on 16 vCPUs (AMD EPYC, Intel Xeon).", "r²SCAN+rVV10 single point of a slab in our DFT code, 3 runs (80 to 176 atoms): 37 to 192 s each on 16 vCPUs (AMD EPYC, Intel Xeon)."]}